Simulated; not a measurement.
{"formula": "Y2Ni2Te", "space_group": "P-6m2", "property": "Bader charges", "method": {"name": "r²SCAN, with Bader's analysis of the density", "program": "our DFT code", "known_error": "In our tests on over 100 crystals, our DFT code's and VASP's mean charges of an element differed by 0.01 e in the median, and by about 0.3 e at most, in perchlorates, where our DFT code's match a calculation with all the electrons."}, "notes": ["Sites are numbered by element in the order of the structure's list, and are given only where an element's atoms differ by 0.05 e or more.", "A Bader charge is not an oxidation state: in a salt it's usually smaller, and in an alloy it also counts how the atoms share the space.", "Our own script averages the atoms' charges, and gives any maximum of the density on a bond between two like atoms of a non-metal or metalloid to those atoms.", "Electrons between the atoms, as in an electride, count as an atom's unless the density has a maximum there.", "The values leave out spin–orbit coupling."], "caution": "The crystal's structure or ground state is in some doubt; see the notes after the results.", "structure": {"cell": {"a": 4.003, "c": 7.993}, "sites": [["Y", "2g", 0, 0, 0.2301], ["Ni", "1c", "1/3", "2/3", 0], ["Ni", "1e", "2/3", "1/3", 0], ["Te", "1d", "1/3", "2/3", 0.5]], "relaxed_in": "r²SCAN", "starting_structure": "a guess, made by putting other elements into another crystal's structure, and relaxing or resizing it with learned potentials"}, "values": {"mean_charges_e": {"Y": 1.72, "Ni": -1.02, "Te": -1.39}, "charges_of_unlike_sites_e": {"Ni1": -0.94, "Ni2": -1.1}, "mean_basin_volumes_Å3": {"Y": 16.2, "Ni": 19.6, "Te": 39.2}}, "ground_state": {"method": "r²SCAN", "program": "our DFT code", "energy_above_hull_meV_per_atom": 15, "magnetic_order": "ferromagnetic", "kind_of_order_is_decided_in_this_method": false}, "notes_on_the_results": {"notes": ["The remaining notes are on the crystal's structure and ground state.", "The magnetic order is undecided, since the lowest states are too close to rank with confidence. DFT often gives a metal weak moments that the real one lacks, so this one's may not be real."]}, "run_times": {"this_property": ["Our DFT code, r²SCAN single point with Bader charges (5 atoms, 1,152 k-points, spin-polarised): 1.7 min on 4 vCPUs (AMD EPYC)."]}}